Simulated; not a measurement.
{"material": "Fm-3m CaS(100) on P2₁/c Pb₂O₃(10-1)", "family": "junctions of semiconductors and insulators", "design": {"substrate": "Pb2O3", "film": "CaS", "fit": 1}, "method": "One abrupt interface between two stoichiometric slabs in vacuum, at 0 K, with the film strained to the substrate. Indices are on the axes of each space group's standard setting. Each crystal was relaxed beforehand in r²SCAN+rVV10 in VASP. The learned potential PET-MAD ranked its faces and endings, and with D3 chose the arrangement, and but for magnetic metals and some other magnets set the film's thinning and inner displacements and each slab's far face, which DFT holds as they are. r²SCAN+rVV10 in our DFT code (PAW, 480 eV, dipole correction) relaxed up to 6 Å on each side of the interface, and the same atoms of each slab alone, for up to three pairs of endings. The values are those of the pair with the highest work of separation less the cost of its two cuts, which is the potential's less what the bare slabs gain in DFT. Band edges are those of the unstrained bulk crystals in HSE06, plus any spin–orbit shift from r²SCAN in VASP, lined up by the atoms' potentials in each slab's middle, and followed to the interface along any field there.", "check_against_measurements": {"summary": "The valence offsets were compared with published measurements on 103 pairs, whatever face was measured, and the conduction offsets on 40, many of them derived from measured gaps. They were 0.91 and 0.93 eV off (root mean square). Half of the valence offsets were within 0.38 eV, but 19 missed by over 1 eV, and the worst by 3.9 eV. Sorted afterwards, those with a face that is said to be made neutral by a partly filled plane, or with a warning of a field, did no better than predicting no change, and those with a gap of over 6 eV were about 1.2 eV off. The work and the dipole are unchecked. About a fifth of the library was added after this comparison: most of its magnets, ordered alloys and semimetals, every crystal of over 24 atoms, and those with Pr, Nd or a noble gas.", "properties": {"valence offset": {"bar": "missed, with a mean error in a change of 0.92 eV, against a bar of 0.35 and 1.76 for predicting no change", "least_change_taken_as_resolved": "0.95 eV"}, "conduction offset": {"bar": "missed, with a mean error in a change of 0.70 eV, against a bar of 0.35 and 1.42 for predicting no change", "least_change_taken_as_resolved": "0.95 eV"}}}, "known_limit": "Our DFT code often warns that a k-mesh, which is shifted off Γ, lacks the crystal's symmetry. For 107 bulk crystals with that warning, the HSE06 gaps were within 0.1 eV of VASP's. Its effect on the slabs is untested.", "warnings": ["Nothing tests how far the two crystals would react in time, or whether this interface could be grown. Other faces, endings or oxygen contents can give very different values."], "caution": "Some of these results are doubtful; see the notes after them.", "substrate": {"formula": "Pb2O3", "space_group": "P2_1/c", "lattice_lengths_A": [7.562, 5.659, 7.824], "face": "(10-1)", "cells_in_the_ending": 1, "outer_planes_before_relaxing": "O, O₂ at 0.5 Å, Pb₂ at 1.1 Å, Pb₂ at 1.5 Å", "on_the_relaxed_bare_face": "each element's outermost atom lies at a depth of 0.0 Å for O and 0.9 Å for Pb", "hse06_gap_eV": 1.99, "r2scan_rvv10_gap_without_spin_orbit_coupling_eV": 1.41, "spin_orbit_coupling_included": true, "bare_ionisation_energy_eV": 6.59, "bare_electron_affinity_eV": 4.6}, "film": {"formula": "CaS", "space_group": "Fm-3m", "lattice_lengths_A": [5.684, 5.684, 5.684], "face": "(100)", "cells_in_the_ending": 1, "outer_planes_before_relaxing": "CaS, CaS at 2.8 Å", "on_the_relaxed_bare_face": "each element's outermost atom lies at a depth of 0.0 Å for S and 0.1 Å for Ca", "note": "The lattice lengths are the unstrained crystal's, and the bare levels the strained film's.", "hse06_gap_eV": 3.4, "r2scan_rvv10_gap_without_spin_orbit_coupling_eV": 2.75, "spin_orbit_coupling_included": false, "bare_ionisation_energy_eV": 5.44, "bare_electron_affinity_eV": 2.04}, "fit": "6 cells of CaS(100) on 2 of Pb₂O₃(10-1), with [001] along [010], in 96.1 Å² and 224 atoms; the film is strained by −0.4% and −0.4% in the plane and +0.4% along its normal", "values": {"valence_offset_eV": 0.59, "conduction_offset_eV": 2.0, "work_of_separation_J_per_m2": 0.7, "shortest_distance_across_A": 2.28, "interface_dipole_eV": -0.56, "alignment": "staggered (type II), with the lower conduction edge in Pb₂O₃ and the higher valence edge in CaS"}, "standard_errors": {}, "definitions": {"valence_offset_eV": "The film's valence edge less the substrate's.", "conduction_offset_eV": "The film's conduction edge less the substrate's.", "work_of_separation_J_per_m2": "The energy to part the interface into two relaxed slabs, with the film still strained.", "shortest_distance_across_A": "The shortest distance between an atom of the substrate and one of the film.", "interface_dipole_eV": "How far joining raises the film's levels against the substrate's, from where a common vacuum level puts them."}, "search": ["the learned potential PET-MAD, with D3's dispersion, relaxed 32 placings, and has a work of separation of 0.80 J/m² for this one", "Pb₂O₃ ends, before relaxing and in one cell of its face, in O, O₂ at 0.5 Å, Pb₂ at 1.1 Å, Pb₂ at 1.5 Å", "CaS ends, before relaxing and in one cell of its face, in CaS, CaS at 2.8 Å"], "other_endings": [], "bonding": "shortest distance across 2.28 Å (Ca–O, the film's atom first); contacts within 1.17 times their covalent radii and 0.7 Å of both atoms' shortest: Ca–O 6.2 per nm² at 2.28–2.73 Å, S–Pb 3.1 per nm² at 2.78–2.89 Å", "structure": {"cell_A": [[5.659, 0.0, 0.0], [0.0, 16.981, 0.0], [0.0, 0.0, 53.76]], "symbols": "O O O Pb Pb Pb Pb O O O O O O Pb Pb Pb Pb O O O O O O Pb Pb Pb Pb O O O O O O Pb Pb Pb Pb O O O O O O Pb Pb Pb Pb O O O O O O Pb Pb Pb Pb O O O O O O Pb Pb Pb Pb O O O O O O Pb Pb Pb Pb O O O O O O Pb Pb Pb Pb O O O O O O Pb Pb Pb Pb O O O O O O Pb Pb Pb Pb O O O O O O Pb Pb Pb Pb O O O O O O Pb Pb Pb Pb O O O O O O Pb Pb Pb Pb O O O Ca S Ca S Ca S Ca S Ca S Ca S Ca S Ca S Ca S Ca S Ca S Ca S Ca S Ca S Ca S Ca S Ca S Ca S Ca S Ca S Ca S Ca S Ca S Ca S Ca S Ca S Ca S Ca S Ca S Ca S Ca S Ca S Ca S Ca S Ca S Ca S Ca S Ca S Ca S Ca S Ca S Ca S", "substrate_atoms": 140, "positions_from_the_learned_potential_A": [[2.23, 5.74, 6.55], [4.98, 4.03, 6.77], [2.04, 2.29, 7.1], [4.13, 1.86, 7.49], [4.07, 5.79, 7.57], [1.28, 4.14, 7.67], [1.31, 7.99, 7.65], [3.53, 7.78, 8.17], [0.3, 6.04, 8.56], [3.04, 4.65, 9.06], [0.34, 3.17, 9.46], [3.41, 1.76, 9.81], [0.76, 0.1, 9.94], [4.25, 8.08, 10.52], [4.23, 3.64, 10.62], [1.45, 1.86, 10.89], [1.47, 5.86, 10.97], [4.93, 5.43, 11.48], [2.31, 3.71, 11.66], [5.28, 2.35, 12.08], [2.45, 0.83, 12.63], [5.14, 7.97, 13.05], [2.11, 6.28, 13.3], [4.3, 5.81, 13.75], [4.27, 1.36, 13.78], [1.39, 8.08, 14.14], [1.36, 3.63, 14.17], [3.55, 3.16, 14.62], [0.52, 1.46, 14.87], [3.21, 0.11, 15.29], [0.38, 7.08, 15.84], [3.35, 5.73, 16.26], [0.72, 4.04, 16.5], [4.19, 3.57, 16.96], [4.22, 7.61, 16.99], [1.44, 5.84, 17.34], [1.47, 1.39, 17.37], [4.94, 0.91, 17.83], [2.31, 7.71, 18.08], [5.28, 6.36, 18.49], [2.45, 4.84, 19.04], [5.14, 3.49, 19.46], [2.11, 1.8, 19.71], [4.3, 1.32, 20.16], [4.27, 5.36, 20.19], [1.39, 3.6, 20.55], [1.36, 7.64, 20.58], [3.55, 7.16, 21.03], [0.52, 5.47, 21.28], [3.21, 4.12, 21.7], [0.38, 2.6, 22.25], [3.35, 1.25, 22.67], [0.75, 8.06, 22.95], [4.18, 7.65, 23.36], [4.23, 3.13, 23.37], [1.46, 1.27, 23.72], [1.45, 5.44, 23.56], [4.96, 4.88, 24.35], [2.25, 3.22, 24.36], [5.36, 1.92, 24.83], [2.44, 0.38, 25.53], [5.26, 7.46, 25.84], [2.26, 5.72, 25.88], [4.36, 5.28, 26.54], [4.31, 1.11, 26.55], [1.55, 7.56, 26.66], [1.41, 3.42, 26.5], [3.52, 3.0, 26.95], [0.53, 1.5, 27.73], [3.15, 7.79, 27.96], [2.23, 14.23, 6.55], [4.98, 12.52, 6.77], [2.04, 10.78, 7.1], [4.13, 10.36, 7.49], [4.07, 14.28, 7.57], [1.28, 12.63, 7.67], [1.31, 16.48, 7.65], [3.53, 16.27, 8.17], [0.3, 14.53, 8.56], [3.04, 13.14, 9.06], [0.34, 11.66, 9.46], [3.41, 10.25, 9.81], [0.76, 8.59, 9.94], [4.25, 16.57, 10.52], [4.23, 12.13, 10.62], [1.45, 10.35, 10.89], [1.47, 14.35, 10.97], [4.93, 13.92, 11.48], [2.31, 12.2, 11.66], [5.28, 10.84, 12.08], [2.45, 9.33, 12.63], [5.14, 16.46, 13.05], [2.11, 14.77, 13.3], [4.3, 14.3, 13.75], [4.27, 9.85, 13.78], [1.39, 16.57, 14.14], [1.36, 12.12, 14.17], [3.55, 11.65, 14.62], [0.52, 9.95, 14.87], [3.21, 8.6, 15.29], [0.38, 15.57, 15.84], [3.35, 14.22, 16.26], [0.72, 12.53, 16.5], [4.19, 12.06, 16.96], [4.22, 16.1, 16.99], [1.44, 14.33, 17.34], [1.47, 9.88, 17.37], [4.94, 9.4, 17.83], [2.31, 16.2, 18.08], [5.28, 14.85, 18.49], [2.45, 13.33, 19.04], [5.14, 11.98, 19.46], [2.11, 10.29, 19.71], [4.3, 9.82, 20.16], [4.27, 13.86, 20.19], [1.39, 12.09, 20.55], [1.36, 16.13, 20.58], [3.55, 15.65, 21.03], [0.52, 13.96, 21.28], [3.21, 12.61, 21.7], [0.38, 11.09, 22.25], [3.35, 9.74, 22.67], [0.71, 16.46, 22.91], [4.17, 16.0, 23.37], [4.21, 11.62, 23.47], [1.43, 9.9, 23.76], [1.36, 13.88, 23.63], [4.92, 13.48, 24.13], [2.29, 11.75, 24.52], [5.29, 10.34, 24.97], [2.59, 8.92, 25.38], [5.34, 16.21, 26.08], [1.68, 14.49, 27.7], [4.08, 14.45, 27.25], [4.36, 9.28, 26.75], [1.4, 16.56, 27.37], [1.52, 11.5, 27.16], [3.67, 11.03, 27.69], [0.66, 9.31, 27.72], [3.5, 16.69, 28.01], [4.14, 0.03, 47.13], [1.31, 0.03, 47.21], [1.31, 0.03, 44.37], [4.14, 0.03, 44.33], [4.14, 0.03, 41.51], [1.31, 0.03, 41.51], [1.31, 0.03, 38.65], [4.14, 0.03, 38.65], [4.14, 0.03, 35.8], [1.31, 0.03, 35.8], [1.29, 0.02, 32.99], [4.11, 0.01, 33.02], [4.07, 0.1, 30.18], [1.23, 16.92, 30.26], [4.14, 5.69, 47.13], [1.31, 5.69, 47.21], [1.31, 5.69, 44.37], [4.14, 5.69, 44.33], [4.14, 5.69, 41.51], [1.31, 5.69, 41.51], [1.31, 5.69, 38.65], [4.14, 5.69, 38.65], [4.14, 5.69, 35.8], [1.31, 5.69, 35.8], [1.28, 5.7, 32.82], [4.11, 5.7, 32.95], [4.06, 5.79, 30.08], [1.22, 5.66, 29.81], [1.31, 2.86, 47.13], [4.14, 2.86, 47.21], [4.14, 2.86, 44.37], [1.31, 2.86, 44.33], [1.31, 2.86, 41.51], [4.14, 2.86, 41.51], [4.14, 2.86, 38.65], [1.31, 2.86, 38.65], [1.31, 2.86, 35.8], [4.14, 2.86, 35.8], [4.09, 2.87, 32.92], [1.26, 2.86, 32.94], [1.16, 2.75, 29.96], [4.01, 2.91, 30.19], [4.14, 11.35, 47.13], [1.31, 11.35, 47.21], [1.31, 11.35, 44.37], [4.14, 11.35, 44.33], [4.14, 11.35, 41.51], [1.31, 11.35, 41.51], [1.31, 11.35, 38.65], [4.14, 11.35, 38.65], [4.14, 11.35, 35.8], [1.31, 11.35, 35.8], [1.33, 11.33, 32.92], [4.16, 11.38, 32.97], [4.18, 11.27, 29.97], [1.36, 11.42, 30.1], [1.31, 8.52, 47.13], [4.14, 8.52, 47.21], [4.14, 8.52, 44.37], [1.31, 8.52, 44.33], [1.31, 8.52, 41.51], [4.14, 8.52, 41.51], [4.14, 8.52, 38.65], [1.31, 8.52, 38.65], [1.31, 8.52, 35.8], [4.14, 8.52, 35.8], [4.17, 8.54, 33.0], [1.35, 8.51, 32.97], [1.48, 8.57, 29.89], [4.32, 8.56, 30.36], [1.31, 14.18, 47.13], [4.14, 14.18, 47.21], [4.14, 14.18, 44.37], [1.31, 14.18, 44.33], [1.31, 14.18, 41.51], [4.14, 14.18, 41.51], [4.14, 14.18, 38.65], [1.31, 14.18, 38.65], [1.31, 14.18, 35.8], [4.14, 14.18, 35.8], [4.17, 14.16, 32.93], [1.34, 14.17, 32.98], [1.41, 14.18, 30.03], [4.25, 14.15, 30.06]], "relaxed_positions_A": [[2.23, 5.74, 6.55], [4.98, 4.03, 6.77], [2.04, 2.29, 7.1], [4.13, 1.86, 7.49], [4.07, 5.79, 7.57], [1.28, 4.14, 7.67], [1.31, 7.99, 7.65], [3.53, 7.78, 8.17], [0.3, 6.04, 8.56], [3.04, 4.65, 9.06], [0.34, 3.17, 9.46], [3.41, 1.76, 9.81], [0.76, 0.1, 9.94], [4.25, 8.08, 10.52], [4.23, 3.64, 10.62], [1.45, 1.86, 10.89], [1.47, 5.86, 10.97], [4.93, 5.43, 11.48], [2.31, 3.71, 11.66], [5.28, 2.35, 12.08], [2.45, 0.83, 12.63], [5.14, 7.97, 13.05], [2.11, 6.28, 13.3], [4.3, 5.81, 13.75], [4.27, 1.36, 13.78], [1.39, 8.08, 14.14], [1.36, 3.63, 14.17], [3.55, 3.16, 14.62], [0.52, 1.46, 14.87], [3.21, 0.11, 15.29], [0.38, 7.08, 15.84], [3.35, 5.73, 16.26], [0.72, 4.04, 16.5], [4.19, 3.57, 16.96], [4.22, 7.61, 16.99], [1.44, 5.84, 17.34], [1.47, 1.39, 17.37], [4.94, 0.91, 17.83], [2.31, 7.71, 18.08], [5.28, 6.36, 18.49], [2.45, 4.84, 19.04], [5.14, 3.49, 19.46], [2.11, 1.8, 19.71], [4.3, 1.32, 20.16], [4.27, 5.36, 20.19], [1.39, 3.6, 20.55], [1.36, 7.64, 20.58], [3.55, 7.16, 21.03], [0.52, 5.47, 21.28], [3.21, 4.12, 21.7], [0.38, 2.6, 22.25], [3.35, 1.25, 22.67], [0.73, 8.09, 22.88], [4.21, 7.65, 23.39], [4.23, 3.14, 23.38], [1.45, 1.28, 23.72], [1.48, 5.48, 23.58], [4.99, 4.92, 24.24], [2.23, 3.25, 24.32], [5.34, 1.91, 24.79], [2.43, 0.38, 25.49], [5.43, 7.48, 25.73], [2.28, 5.69, 25.84], [4.42, 5.36, 26.51], [4.3, 1.13, 26.54], [1.61, 7.45, 26.82], [1.44, 3.46, 26.49], [3.54, 3.02, 26.84], [0.52, 1.52, 27.69], [3.5, 7.47, 27.73], [2.23, 14.23, 6.55], [4.98, 12.52, 6.77], [2.04, 10.78, 7.1], [4.13, 10.36, 7.49], [4.07, 14.28, 7.57], [1.28, 12.63, 7.67], [1.31, 16.48, 7.65], [3.53, 16.27, 8.17], [0.3, 14.53, 8.56], [3.04, 13.14, 9.06], [0.34, 11.66, 9.46], [3.41, 10.25, 9.81], [0.76, 8.59, 9.94], [4.25, 16.57, 10.52], [4.23, 12.13, 10.62], [1.45, 10.35, 10.89], [1.47, 14.35, 10.97], [4.93, 13.92, 11.48], [2.31, 12.2, 11.66], [5.28, 10.84, 12.08], [2.45, 9.33, 12.63], [5.14, 16.46, 13.05], [2.11, 14.77, 13.3], [4.3, 14.3, 13.75], [4.27, 9.85, 13.78], [1.39, 16.57, 14.14], [1.36, 12.12, 14.17], [3.55, 11.65, 14.62], [0.52, 9.95, 14.87], [3.21, 8.6, 15.29], [0.38, 15.57, 15.84], [3.35, 14.22, 16.26], [0.72, 12.53, 16.5], [4.19, 12.06, 16.96], [4.22, 16.1, 16.99], [1.44, 14.33, 17.34], [1.47, 9.88, 17.37], [4.94, 9.4, 17.83], [2.31, 16.2, 18.08], [5.28, 14.85, 18.49], [2.45, 13.33, 19.04], [5.14, 11.98, 19.46], [2.11, 10.29, 19.71], [4.3, 9.82, 20.16], [4.27, 13.86, 20.19], [1.39, 12.09, 20.55], [1.36, 16.13, 20.58], [3.55, 15.65, 21.03], [0.52, 13.96, 21.28], [3.21, 12.61, 21.7], [0.38, 11.09, 22.25], [3.35, 9.74, 22.67], [0.71, 16.48, 22.88], [4.2, 16.03, 23.43], [4.22, 11.6, 23.46], [1.45, 9.86, 23.8], [1.38, 13.85, 23.69], [4.95, 13.45, 24.11], [2.29, 11.75, 24.48], [5.29, 10.31, 24.95], [2.57, 8.89, 25.45], [5.32, 16.25, 26.02], [1.63, 14.53, 27.67], [4.03, 14.47, 27.26], [4.43, 9.2, 26.73], [1.37, 16.59, 27.35], [1.56, 11.4, 27.21], [3.72, 10.93, 27.67], [0.74, 9.21, 27.79], [3.48, 16.72, 27.98], [4.04, 0.1, 47.09], [1.21, 0.1, 47.17], [1.21, 0.1, 44.32], [4.04, 0.1, 44.29], [4.04, 0.1, 41.46], [1.21, 0.1, 41.46], [1.21, 0.1, 38.61], [4.04, 0.1, 38.61], [4.04, 0.1, 35.76], [1.21, 0.1, 35.76], [1.2, 0.09, 32.97], [4.02, 0.09, 32.95], [3.99, 0.16, 30.16], [1.15, 16.98, 30.2], [4.04, 5.76, 47.09], [1.21, 5.76, 47.17], [1.21, 5.76, 44.32], [4.04, 5.76, 44.29], [4.04, 5.76, 41.46], [1.21, 5.76, 41.46], [1.21, 5.76, 38.61], [4.04, 5.76, 38.61], [4.04, 5.76, 35.76], [1.21, 5.76, 35.76], [1.18, 5.76, 32.91], [4.01, 5.77, 32.85], [3.94, 5.93, 29.94], [1.11, 5.83, 29.45], [1.21, 2.93, 47.09], [4.04, 2.93, 47.17], [4.04, 2.93, 44.32], [1.21, 2.93, 44.29], [1.21, 2.93, 41.46], [4.04, 2.93, 41.46], [4.04, 2.93, 38.61], [1.21, 2.93, 38.61], [1.21, 2.93, 35.76], [4.04, 2.93, 35.76], [4.0, 2.95, 32.87], [1.16, 2.95, 32.85], [1.06, 2.81, 29.93], [3.92, 3.0, 30.1], [4.04, 11.42, 47.09], [1.21, 11.42, 47.17], [1.21, 11.42, 44.32], [4.04, 11.42, 44.29], [4.04, 11.42, 41.46], [1.21, 11.42, 41.46], [1.21, 11.42, 38.61], [4.04, 11.42, 38.61], [4.04, 11.42, 35.76], [1.21, 11.42, 35.76], [1.24, 11.42, 32.93], [4.06, 11.45, 32.92], [4.08, 11.33, 29.98], [1.26, 11.49, 30.05], [1.21, 8.59, 47.09], [4.04, 8.59, 47.17], [4.04, 8.59, 44.32], [1.21, 8.59, 44.29], [1.21, 8.59, 41.46], [4.04, 8.59, 41.46], [4.04, 8.59, 38.61], [1.21, 8.59, 38.61], [1.21, 8.59, 35.76], [4.04, 8.59, 35.76], [4.05, 8.61, 32.98], [1.22, 8.57, 32.93], [1.19, 8.67, 30.07], [4.05, 8.65, 30.33], [1.21, 14.25, 47.09], [4.04, 14.25, 47.17], [4.04, 14.25, 44.32], [1.21, 14.25, 44.29], [1.21, 14.25, 41.46], [4.04, 14.25, 41.46], [4.04, 14.25, 38.61], [1.21, 14.25, 38.61], [1.21, 14.25, 35.76], [4.04, 14.25, 35.76], [4.08, 14.24, 32.93], [1.25, 14.24, 32.91], [1.33, 14.23, 30.01], [4.17, 14.2, 30.02]], "largest_force_eV_per_A": 0.065}, "notes_on_the_results": {"warnings": ["The joined cell has rearranged, moving an atom of O in Pb₂O₃ by 1.6 Å, and another search could end elsewhere."]}, "run_times": ["structure search with the learned potential PET-MAD and D3 (224 atoms): 453 s on 16 vCPUs (Intel Xeon).", "r²SCAN+rVV10 potentials and edges of a bulk crystal in our DFT code, 2 runs (2 to 20 atoms): 4 to 25 s each on 16 vCPUs (AMD EPYC, Intel Xeon).", "HSE06 band edges of a bulk crystal in our DFT code (20 atoms): 13 s on 60 vCPUs (AMD EPYC).", "HSE06 band edges of a bulk crystal in our DFT code (2 atoms): 10 s on 16 vCPUs (Intel Xeon).", "r²SCAN+rVV10 relaxation of a slab in our DFT code, 3 runs (84 to 224 atoms): 154 to 2,404 s each on 16 vCPUs (AMD EPYC).", "r²SCAN+rVV10 single point of a slab in our DFT code, 3 runs (84 to 224 atoms): 58 to 343 s each on 16 vCPUs (AMD EPYC)."]}